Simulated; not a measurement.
{"formula": "SrSbO3", "space_group": "P2_1/c", "property": "orbital make-up of the electronic states", "method": {"name": "r²SCAN, with Löwdin's projections of the states", "program": "our DFT code", "known_error": "In our tests on 61 crystals, our DFT code and VASP agreed within 0.05 eV on a centre and 1 point on a share nine times in ten, but another choice of orbitals often changes a share by 10 to 60% of itself, and typically moves a centre by 0.1 eV, or by 0.3 for an early metal's d and 0.7 for a metal's p."}, "notes": ["Our DFT code projects the states on free atoms' orbitals, made orthogonal by Löwdin's method, and our own script averages over energy, so counts and shares are approximate.", "A shell's centre is the mean energy of the middle 80% of its filled states, over all its element's atoms, and its marks are the means around their 10% and 90% points. Its count includes its share of the bonds, so a formally empty shell has one too.", "What a shell has below the lowest energy that is counted, as in the 2s bands of N, O and F, is left out, so its count can be short.", "Energies are from the valence-band top, and states are counted down to −12 eV, or −17 for Sb 5s. A shell may have gaps between its marks, so its centre is a mean and needn't be a level. Weight in a distant band can pull a mark far out, and the centre too.", "The shares of the highest filled and the lowest empty state are means over any states that are degenerate with them. Those within 0.3 eV can differ, since a flatter band nearby can outweigh that state.", "The rest of the states lies in shells that aren't named, such as most elements' outer s, or in no orbital, as between the atoms. Most metals' empty p shells aren't projected on, so their neighbours' counts and shares take in part of that weight.", "The empty d shell of Sr is projected on for the shares, and not for the counts.", "The d shell of Sr is wide enough to take in part of the neighbours' states, so its weight in the filled states can be too high.", "These states are calculated without spin–orbit coupling, which would split Sb 5p.", "The remaining notes are on the crystal's structure and ground state.", "The gap in r²SCAN is typically 20 to 30% too narrow, by our tests."], "structure": {"cell": {"a": 5.834, "b": 5.922, "c": 10.116, "beta": 125.02}, "sites": [["Sr", "4e", 0.2402, 0.0406, 0.7499], ["Sb", "2a", 0, 0, 0], ["Sb", "2d", 0.5, 0, 0.5], ["O", "4e", 0.1436, 0.2249, 0.4526], ["O", "4e", 0.2321, 0.6957, 0.4571], ["O", "4e", 0.3188, 0.0269, 0.2338]], "relaxed_in": "r²SCAN", "starting_structure": "a guess, made by putting other elements into another crystal's structure, and relaxing or resizing it with learned potentials"}, "values": {"filled_shells": {"Sb 5s": {"electrons_per_atom": 1.2, "centre_eV": -7.53, "lower_mark_eV": -10.8, "upper_mark_eV": -0.4}, "Sb 5p": {"electrons_per_atom": 1.2, "centre_eV": -5.79, "lower_mark_eV": -7.7, "upper_mark_eV": -3.7}, "O 2p": {"electrons_per_atom": 5.2, "centre_eV": -3.77, "lower_mark_eV": -6.9, "upper_mark_eV": -2.4}}, "shares_within_0.3_eV_of_the_valence_band_top_percent": {"O 2p": 60, "Sb 5s": 31, "Sb 5p": 2, "Sr 4d": 1, "the rest": 5}, "shares_within_0.3_eV_of_the_conduction_band_bottom_percent": {"Sb 5p": 33, "Sb 5s": 25, "O 2p": 23, "Sr 4d": 3, "the rest": 15}, "shares_of_the_highest_filled_state_percent": {"O 2p": 62, "Sb 5s": 33, "Sr 4d": 1, "the rest": 4}, "shares_of_the_lowest_empty_state_percent": {"Sb 5p": 34, "Sb 5s": 26, "O 2p": 21, "Sr 4d": 4, "the rest": 16}}, "ground_state": {"method": "r²SCAN", "program": "our DFT code", "energy_above_hull_meV_per_atom": 128, "magnetic_order": "none"}, "run_times": {"this_property": ["Our DFT code, r²SCAN single point with density of states, 2 runs (20 atoms, 75 k-points, 700-point k-mesh for the density of states): 37 to 40 s each on 16 vCPUs (AMD EPYC).", "Of these, the runs added for the analysis of the shells (methods run: r²SCAN) used 11 vCPU-minutes.", "Of these, the runs added for the analysis of the band edges (methods run: r²SCAN) used 9.9 vCPU-minutes.", "A calculation may also rest on runs that weren't added for it."]}}